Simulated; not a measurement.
{"series": "Adsorption of compounds of Mo on Si₀.₅Ge₀.₅(100)-(2×1), with one H on each dimer atom", "what_changes": "the ligands", "about": "These values are gathered from the members' own records, and the series may have further members that aren't given here. A pair of members is compared in the methods that have both. The methods disagree on it if two put it in opposite orders, each by more than any stated margin, and it's otherwise too close to tell if one is within that margin. Signs are counted likewise. A percentage is null where the mean size is within the margin. Agreement between methods doesn't show that they're right.", "quantities": [{"quantity": "adsorption energy, in eV", "methods_and_checks": ["Plane-wave PAW DFT, with one adsorbate in a periodic slab's cell. A learned potential proposed the poses, r²SCAN+rVV10 relaxed the best, and the other functionals took its lowest structure, which they relaxed again on metals and left as it was elsewhere, so another form may be lower in them. Each value is for the lowest structure found in which the adsorbate stays whole, counted from the clean slab and the free adsorbate, and is negative for binding. A member that reacted in every start, or in effect in its lowest structure, is missing. Reactions weren't searched for and no barrier was calculated, so a member with no remark on a lower product may be only metastable too. Members can also differ in their cell, as each one's coverage shows, and unlike surfaces in their slab's thickness and in how fully they're ended."], "members": [{"member": "MoO2Cl2", "note": "0.8 per nm²; no bond to the surface; the search also met a lower product of a reaction, at -1.14 eV in r²SCAN+rVV10; its class is unchecked against measurements", "r²SCAN+rVV10": -0.47, "rev-vdW-DF2": -0.39, "RPBE-D3": -0.47, "HSE06-D3": -0.67, "ωB97M-V": -0.52}, {"member": "MoOCl4", "note": "0.8 per nm²; Mo partly bonded to the surface's H at 2.25 Å; its class is unchecked against measurements; its own record has a doubt", "r²SCAN+rVV10": -0.88, "rev-vdW-DF2": -0.85, "RPBE-D3": -0.93, "HSE06-D3": -1.02}, {"member": "MoCl5", "note": "0.8 per nm²; Mo bonded to the surface's Ge at 2.63 Å, with 1 Ge–Si bond of the slab opened, in effect an addition, in which a Ge–Si bond has opened and an H of the slab has moved to another atom; its class is unchecked against measurements", "r²SCAN+rVV10": -0.85, "rev-vdW-DF2": -0.79, "RPBE-D3": -0.76, "HSE06-D3": -1.24, "ωB97M-V": -1.21}, {"member": "MoF6", "note": "0.8 per nm²; no bond to the surface; the search also met a lower product of a reaction, at -1.92 eV in r²SCAN+rVV10; its class is unchecked against measurements; its own record has a doubt", "r²SCAN+rVV10": -0.61, "rev-vdW-DF2": -0.59, "RPBE-D3": -0.66, "HSE06-D3": -0.59}, {"member": "Mo(CO)6", "note": "0.8 per nm²; no bond to the surface; its class is unchecked against measurements", "r²SCAN+rVV10": -0.43, "rev-vdW-DF2": -0.36, "RPBE-D3": -0.41, "HSE06-D3": -0.57, "ωB97M-V": -0.52}, {"member": "Mo(C6H6)2", "note": "0.8 per nm²; no bond to the surface; its class is unchecked against measurements; its own record has a doubt", "r²SCAN+rVV10": -0.6, "rev-vdW-DF2": -0.55, "RPBE-D3": -0.57, "HSE06-D3": -0.73}, {"member": "Mo(NMe2)4", "note": "0.8 per nm²; no bond to the surface; its class is unchecked against measurements; its own record has a doubt", "r²SCAN+rVV10": -0.73, "rev-vdW-DF2": -0.68, "RPBE-D3": -0.7, "HSE06-D3": -0.89}, {"member": "Mo(NtBu)2(NMe2)2", "note": "0.4 per nm²; no bond to the surface; its class is unchecked against measurements", "r²SCAN+rVV10": -0.71, "rev-vdW-DF2": -0.63, "RPBE-D3": -0.66, "HSE06-D3": -0.9, "ωB97M-V": -0.87}], "agreement": {"margin": 0.05, "all methods": {"on_each_member's_sign": {"agree": 8, "disagree": 0}, "on_each_pair's_order": {"agree": 20, "disagree": 3, "too_close_to_tell": 5}}, "rev-vdW-DF2 against r²SCAN+rVV10": {"on_each_member's_sign": {"agree": 8, "disagree": 0}, "on_each_pair's_order": {"agree": 23, "disagree": 0, "too_close_to_tell": 5}, "mean_difference": 0.055, "mean_absolute_difference_as_percent_of_the_mean_size": 8.3, "mean_absolute_difference_in_changes_between_members_as_percent_of_their_mean_size": 13.4}, "RPBE-D3 against r²SCAN+rVV10": {"on_each_member's_sign": {"agree": 8, "disagree": 0}, "on_each_pair's_order": {"agree": 22, "disagree": 0, "too_close_to_tell": 6}, "mean_difference": 0.015, "mean_absolute_difference_as_percent_of_the_mean_size": 6.1, "mean_absolute_difference_in_changes_between_members_as_percent_of_their_mean_size": 28.5}, "HSE06-D3 against r²SCAN+rVV10": {"on_each_member's_sign": {"agree": 8, "disagree": 0}, "on_each_pair's_order": {"agree": 22, "disagree": 1, "too_close_to_tell": 5}, "mean_difference": -0.166, "mean_absolute_difference_as_percent_of_the_mean_size": 25.9, "mean_absolute_difference_in_changes_between_members_as_percent_of_their_mean_size": 61.2}, "ωB97M-V against r²SCAN+rVV10": {"on_each_member's_sign": {"agree": 4, "disagree": 0}, "on_each_pair's_order": {"agree": 5, "disagree": 0, "too_close_to_tell": 1}, "mean_difference": -0.165, "mean_absolute_difference_as_percent_of_the_mean_size": 26.8, "mean_absolute_difference_in_changes_between_members_as_percent_of_their_mean_size": 66.7}}}]}